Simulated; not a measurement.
{"material": "amorphous Al₄₈Si₄₀Sc₆Ti₆ oxynitride with 30% N", "family": "silicate, aluminate and oxynitride glasses", "design": {"Al": 48, "Mg": 0, "Sr": 0, "La": 0, "Y": 0, "Sc": 6, "Ta": 0, "Ti": 6, "nitrogen": 30}, "nominal_atomic_percent": {"Al": 19.17, "Si": 15.97, "Sc": 2.4, "Ti": 2.4, "O": 42.05, "N": 18.02}, "method": "One small cell of this glass, which a learned potential quenched from the melt. r²SCAN in the DFT code relaxed the atoms without spin, in a cell whose volume the potential had set, and HSE06 was run on the result. A gap lies between a cell's highest filled and lowest empty levels at Γ, so tail and defect states count. The formation energy is from the elements' crystals and O₂ and N₂ molecules, with no correction. The quench is many orders of magnitude faster than any real melt's, and the glass has no hydrogen or pores, so a deposited film may be denser or lighter. This composition may crystallise, unmix or lose nitrogen when it is really melted.", "check_against_measurements": "None of these values has been checked against measurements.", "atoms_in_the_cell": {"Al": 14, "N": 14, "O": 33, "Sc": 2, "Si": 13, "Ti": 2}, "shows_crystalline_order": false, "formation_energy_ev_per_atom": -2.449, "r2scan_gap_ev": 2.007, "hse06_gap_ev": 3.167, "relaxation": {"converged": true, "steps": 9, "energy_change_ev": -0.099, "largest_force_left_ev_per_angstrom": 0.024}, "structure_from_the_learned_potential": {"cubic_cell_side_angstrom": 9.818, "positions_angstrom": {"Al": [[3.728, 7.815, 4.287], [9.583, 3.573, 8.381], [2.245, 3.803, 6.528], [5.149, 0.718, 3.426], [1.52, 6.454, 2.328], [0.254, 3.748, 1.705], [3.209, 0.198, 0.222], [8.38, 7.407, 2.789], [3.368, 4.925, 4.21], [6.027, 8.602, 5.958], [2.497, 1.678, 4.446], [4.16, 5.538, 0.41], [2.068, 9.433, 6.85], [5.505, 8.071, 1.604]], "N": [[5.353, 2.263, 7.351], [4.954, 9.175, 7.36], [2.534, 8.801, 8.636], [3.906, 1.905, 0.158], [6.708, 1.162, 2.619], [9.25, 0.586, 1.503], [2.989, 1.049, 6.149], [1.53, 2.44, 1.683], [1.093, 0.703, 3.838], [7.434, 8.379, 1.437], [2.227, 8.087, 5.523], [8.205, 9.583, 8.84], [0.573, 5.015, 2.98], [5.426, 6.276, 1.605]], "O": [[4.664, 8.895, 0.26], [6.488, 3.963, 1.898], [7.777, 3.831, 5.163], [5.089, 4.776, 3.994], [9.397, 4.396, 0.167], [8.71, 3.104, 2.66], [8.074, 1.366, 6.631], [2.084, 9.663, 1.454], [7.521, 6.74, 9.152], [5.225, 4.252, 9.325], [2.677, 5.474, 5.872], [7.703, 8.559, 6.363], [0.303, 7.637, 2.819], [0.569, 3.877, 6.883], [3.11, 3.623, 7.992], [0.006, 1.901, 8.866], [7.599, 5.914, 3.345], [7.823, 3.894, 7.957], [2.962, 6.477, 3.376], [0.275, 9.477, 6.696], [5.504, 0.524, 5.184], [0.106, 6.326, 5.384], [5.209, 7.408, 5.069], [4.609, 8.884, 2.982], [4.325, 6.661, 8.788], [8.192, 8.947, 3.755], [7.558, 2.224, 0.353], [1.289, 6.648, 7.775], [3.453, 4.283, 1.57], [0.035, 7.758, 9.81], [2.618, 3.392, 4.791], [2.223, 6.58, 0.627], [3.801, 1.834, 3.006]], "Sc": [[7.2, 4.863, 9.658], [0.348, 8.828, 4.593]], "Si": [[8.235, 8.072, 9.671], [7.909, 9.809, 2.375], [1.507, 7.432, 9.196], [4.618, 0.891, 6.608], [4.416, 2.959, 8.664], [4.259, 8.232, 8.566], [1.03, 0.87, 2.156], [6.048, 5.291, 2.825], [7.354, 2.583, 1.971], [8.52, 9.703, 7.151], [8.755, 1.124, 9.755], [1.549, 6.632, 6.153], [3.199, 2.679, 1.546]], "Ti": [[9.128, 4.894, 4.342], [7.132, 2.889, 6.599]]}}, "structure_relaxed_by_dft": {"cubic_cell_side_angstrom": 9.818, "positions_angstrom": {"Al": [[3.723, 7.833, 4.296], [9.606, 3.576, 8.385], [2.265, 3.793, 6.559], [5.141, 0.731, 3.416], [1.533, 6.442, 2.342], [0.238, 3.737, 1.708], [3.214, 0.2, 0.205], [8.376, 7.407, 2.804], [3.398, 4.944, 4.281], [6.007, 8.586, 5.971], [2.49, 1.697, 4.461], [4.189, 5.523, 0.375], [2.059, 9.449, 6.847], [5.499, 8.067, 1.588]], "N": [[5.351, 2.269, 7.33], [4.925, 9.165, 7.353], [2.522, 8.817, 8.63], [3.902, 1.907, 0.153], [6.709, 1.162, 2.628], [9.244, 0.595, 1.512], [2.973, 1.079, 6.168], [1.527, 2.446, 1.69], [1.13, 0.676, 3.823], [7.436, 8.37, 1.449], [2.218, 8.093, 5.527], [8.189, 9.596, 8.842], [0.574, 4.998, 2.985], [5.432, 6.271, 1.586]], "O": [[4.659, 8.877, 0.241], [6.492, 3.959, 1.886], [7.788, 3.803, 5.162], [5.1, 4.75, 3.984], [9.382, 4.398, 0.17], [8.711, 3.093, 2.677], [8.071, 1.365, 6.619], [2.079, 9.662, 1.424], [7.513, 6.751, 9.133], [5.259, 4.249, 9.299], [2.721, 5.483, 5.928], [7.684, 8.57, 6.373], [0.3, 7.618, 2.835], [0.588, 3.852, 6.882], [3.105, 3.626, 8.039], [0.02, 1.903, 8.881], [7.591, 5.911, 3.33], [7.851, 3.879, 7.946], [2.969, 6.469, 3.404], [0.257, 9.488, 6.691], [5.473, 0.505, 5.177], [0.141, 6.271, 5.398], [5.202, 7.408, 5.056], [4.612, 8.894, 2.967], [4.282, 6.647, 8.753], [8.195, 8.949, 3.761], [7.567, 2.245, 0.36], [1.286, 6.655, 7.795], [3.451, 4.288, 1.511], [0.019, 7.78, 9.802], [2.611, 3.416, 4.8], [2.19, 6.594, 0.635], [3.794, 1.849, 3.015]], "Sc": [[7.22, 4.86, 9.623], [0.351, 8.85, 4.591]], "Si": [[8.223, 8.081, 9.67], [7.909, 9.81, 2.386], [1.494, 7.457, 9.209], [4.609, 0.893, 6.599], [4.436, 2.955, 8.658], [4.227, 8.221, 8.55], [1.033, 0.867, 2.136], [6.047, 5.279, 2.804], [7.36, 2.582, 1.974], [8.508, 9.708, 7.154], [8.749, 1.137, 9.755], [1.573, 6.626, 6.179], [3.192, 2.69, 1.53]], "Ti": [[9.158, 4.882, 4.36], [7.143, 2.892, 6.594]]}}, "run_times": ["a learned potential's quench at 7 K/ps in LAMMPS, 4 melts to a run, 4 runs (398 to 401 atoms): 3,874 to 4,822 s each on 4 vCPUs (AMD EPYC).", "a learned potential's quench of 6 small cells in LAMMPS (80 atoms): 487 s on 4 vCPUs (AMD EPYC).", "r²SCAN relaxation, 6 runs (78 to 80 atoms): 41 to 81 s each on 16 vCPUs (AMD EPYC, Intel Xeon).", "r²SCAN single point, 6 runs (78 to 80 atoms): 5 to 22 s each on 16 vCPUs (AMD EPYC, Intel Xeon).", "HSE06 single point, 6 runs (78 to 80 atoms): 16 to 35 s each on 16 vCPUs (AMD EPYC, Intel Xeon)."]}